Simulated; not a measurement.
{"formula": "AgAuI6", "space_group": "P-1", "property": "Bader charges", "method": {"name": "r²SCAN+rVV10, with Bader's analysis of the density", "program": "our DFT code", "known_error": "In our tests on over 100 crystals, our DFT code's and VASP's mean charges of an element differed by 0.01 e in the median, and by about 0.3 e at most, in perchlorates, where our DFT code's match a calculation with all the electrons."}, "notes": ["Sites are numbered by element in the order of the structure's list, and are given only where an element's atoms differ by 0.05 e or more.", "A Bader charge is not an oxidation state: in a salt it's usually smaller, and in an alloy it also counts how the atoms share the space.", "Our own script averages the atoms' charges, and gives any maximum of the density on a bond between two like atoms of a non-metal or metalloid to those atoms.", "The values leave out spin–orbit coupling.", "The remaining notes are on the crystal's structure and ground state.", "r²SCAN+rVV10 puts Cu's and Ag's filled d levels too high, so such a compound's gap is typically 1 to 2 eV too narrow, and can close."], "structure": {"cell": {"a": 4.405, "b": 7.37, "c": 10.091, "alpha": 91.3, "beta": 98.68, "gamma": 93.09}, "sites": [["Ag", "1a", 0, 0, 0], ["Au", "1e", 0.5, 0.5, 0], ["I", "2i", 0.0625, 0.3296, 0.8216], ["I", "2i", 0.3957, 0.1214, 0.587], ["I", "2i", 0.4712, 0.79, 0.8459]], "relaxed_in": "r²SCAN+rVV10", "starting_structure": "a guess, made by putting other elements into another crystal's structure, and relaxing or resizing it with learned potentials"}, "values": {"mean_charges_e": {"Ag": 0.39, "Au": 0.12, "I": -0.09}, "charges_of_unlike_sites_e": {"I1": -0.11, "I2": -0.01, "I3": -0.14}, "mean_basin_volumes_Å3": {"Ag": 22.0, "Au": 22.8, "I": 41.8}}, "ground_state": {"method": "r²SCAN+rVV10", "program": "our DFT code", "energy_above_hull_meV_per_atom": 36, "magnetic_order": "none"}, "repeats": [{"of": "Bader's analysis", "report": ["The program critic2 divided VASP's r²SCAN+rVV10 density of our DFT code's structure among the atoms by Bader's method.", "Bader charges, in e, as each element's mean: Ag +0.39, Au +0.11 and I −0.08.", "Where an element's atoms differ, their charges by site are: I1 −0.11, I2 −0.01 and I3 −0.13."]}], "notes_on_the_results": {"notes": ["The basins leave out 8% of the cell, where the density is under 0.001 electrons per bohr³."]}, "run_times": {"this_property": ["Our DFT code, r²SCAN+rVV10 single point with Bader charges (8 atoms, 126 k-points): 8 s on 16 vCPUs (AMD EPYC)."]}}